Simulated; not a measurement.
{"property": "segregation of a dopant, solute or vacancy to a planar fault", "host": "BAs", "host_structure": "zinc-blende", "fault": "coherent twin boundary on (1 1 1)", "guest": "C on a site of B, at a charge of +1", "series": ["Guests on sites of B at the coherent twin boundary on (1 1 1) in zinc-blende BAs"], "definition": "A segregation energy is that of the cell with the guest at a site, less that with it at the reference, 7.3 Å from the fault's middle. A negative one means that the fault binds the guest. The twin is a rotated one, which keeps the crystal's polarity. The cell has a uniform background of opposite charge, and no free carriers. The record is for this charge alone, which needn't be the stable one. The fault is polar: in r²SCAN an electron's potential energy steps by −0.027 eV across it, as the height rises towards the cation face. So a positive guest lies 0.027 eV higher anywhere above the fault, until free carriers screen the step. Its energies are shifted to count from the crystal on the other side, with the repeated cell's own field taken out. Every method takes r²SCAN's step, so they agree more than they otherwise would. ", "method": "r²SCAN in VASP 6.6.1, with plane waves and PAW, in a fixed periodic cell of 288 sites, in which the faults lie 17 Å apart and the guest 11.7 Å from its images. The learned potential PET-MAD, which knows no charge, relaxed 24 starts, with the guest or its neighbours pushed off each site. r²SCAN relaxed every atom, from each ideal site, shaken and without symmetry. It took the PAW files As, B and C, and our own optimiser moved the atoms. Any Bader charges are critic2's, on VASP's grid, and any moments are within the PAW spheres. The plane waves had a cutoff of 500 eV, with Gaussian smearing of 0.01 eV, and energies are taken to zero width. The k-mesh was 2×2×1, shifted off Γ. Each final structure was run with and without spin, unless it had closed shells and a gap of over 0.4 eV, and the lower state kept. HSE06 and PBEsol repeated the main sites as single points on r²SCAN's structures, at 500 and 500 eV. The structures were scaled by 0.998 for PBEsol, which brings the pure host to that functional's own volume. HSE06 began from r²SCAN's spin, at the one k-point (¼, ¼, ¼) and with a coarser grid for the orbitals, and its energies add r²SCAN's change from those to its own mesh and grid. There is no spin–orbit coupling, and no vibration or temperature. Neighbours are listed out to 2.53 Å, or to 1.22 times the nearest one's distance if that is more. The clean fault's and the perfect crystal's values are from smaller cells, with their own meshes and cutoffs. VASP's warning BRMIX is harmless where it comes from starting a charged cell with neutral atoms' densities.", "known_errors": "No segregation energy has been checked against a measurement. Wider or longer cells moved ten guests' energies by 0.003 eV (3%) on average, and at most by 0.019. A search with about three times the starts, and harder shakes, changed one of 32 cases drawn at random by over 0.01 eV: an interstitial H, by 0.08. None of those guests had a lone pair. Any checks and tests that are quoted were made in another program, our DFT code, on like cells. On 33 cases in semiconductors, the two programs' segregation energies differed on average by 0.005 eV (2%) in r²SCAN and 0.004 (2%) in HSE06, and at most by 0.04 of 1.5 eV.", "segregation_energy_on_the_site_nearest_the_fault's_middle_eV": {"r2SCAN": 0.009, "HSE06": 0.013, "PBEsol": 0.007}, "agreement": "A method is within 0.01 of zero, so the sign is unsure. They span 0.006, or 62% of their mean size.", "sites": [{"height_ang": -1.05, "segregation_energy_eV": {"r2SCAN": 0.009, "HSE06": 0.013, "PBEsol": 0.007}, "r2SCAN": {"without_the_guest": {"stacking": "hexagonal", "neighbours_ang": "3 As at 2.073, 1 As at 2.094"}, "neighbours_ang": "3 As at 2.053, 1 As at 2.076", "move_off_the_site_ang": 0.0, "bader_charge_e": -1.0, "gap_on_a_mesh_that_misses_the_band_edges_eV": 1.24}}, {"height_ang": 1.74, "segregation_energy_eV": {"r2SCAN": 0.047, "HSE06": 0.049, "PBEsol": 0.051}, "r2SCAN": {"without_the_guest": {"stacking": "cubic", "neighbours_ang": "1 As at 2.069, 3 As at 2.074"}, "neighbours_ang": "4 As at 2.051", "move_off_the_site_ang": 0.0, "bader_charge_e": -1.0, "gap_on_a_mesh_that_misses_the_band_edges_eV": 1.12}}, {"height_ang": -3.81, "segregation_energy_eV": {"r2SCAN": 0.011}, "r2SCAN": {"without_the_guest": {"stacking": "cubic", "neighbours_ang": "4 As at 2.073"}, "neighbours_ang": "4 As at 2.053", "move_off_the_site_ang": 0.01, "bader_charge_e": -1.0, "gap_on_a_mesh_that_misses_the_band_edges_eV": 1.26}}, {"height_ang": 4.5, "segregation_energy_eV": {"r2SCAN": 0.023}, "r2SCAN": {"without_the_guest": {"stacking": "cubic", "neighbours_ang": "4 As at 2.072"}, "neighbours_ang": "4 As at 2.053", "move_off_the_site_ang": 0.0, "bader_charge_e": -1.0, "gap_on_a_mesh_that_misses_the_band_edges_eV": 1.25}}, {"height_ang": -6.57, "segregation_energy_eV": {"r2SCAN": 0.003}, "r2SCAN": {"without_the_guest": {"stacking": "cubic", "neighbours_ang": "4 As at 2.073"}, "neighbours_ang": "4 As at 2.053", "move_off_the_site_ang": 0.0, "bader_charge_e": -1.0, "gap_on_a_mesh_that_misses_the_band_edges_eV": 1.24}}, {"height_ang": 7.27, "role": "the reference", "stands_at_eV": 0.027, "r2SCAN": {"without_the_guest": {"stacking": "cubic", "neighbours_ang": "4 As at 2.073"}, "neighbours_ang": "4 As at 2.054", "move_off_the_site_ang": 0.0, "bader_charge_e": -1.0, "gap_on_a_mesh_that_misses_the_band_edges_eV": 1.25}}], "clean_fault_r2SCAN": {"energy_mJ_per_m2": 15.7, "expansion_along_the_normal_ang": 0.021, "volume_for_each_site_ang3": 13.73}, "perfect_crystal_r2SCAN": {"space_group": "F-43m (216)", "unstrained_cell_to_which_the_indices_refer": {"a_ang": 4.787, "b_ang": 4.787, "c_ang": 4.787, "alpha": 90.0, "beta": 90.0, "gamma": 90.0}, "bulk_modulus_at_fixed_shape_and_sites_GPa": 142, "unstrained_gap_on_its_own_denser_mesh_eV": 1.4}, "structures_r2SCAN": {"about": "The atoms are those nearest the guest, in Å from it, with z along the fault's normal.", "cell_ang": [[10.154, -5.862, 0.0], [0.0, 11.725, 0.0], [0.0, 0.0, 33.204]], "at_a_height_of_-1.05_ang": ["C 0.000 0.000 0.000", "As 1.675 0.968 -0.685", "As -0.001 -1.936 -0.685", "As -1.676 0.968 -0.685", "As 0.000 0.000 2.076", "B 1.673 0.966 -2.760", "B 0.000 -1.932 -2.760", "B -1.674 0.966 -2.760", "B 1.671 2.927 0.014", "B 3.370 -0.016 0.014", "B 1.698 -2.911 0.014", "B -1.671 2.927 0.014", "B -1.699 -2.911 0.014", "B -3.371 -0.016 0.014", "B 1.697 0.980 2.769", "B -0.001 -1.960 2.769", "B -1.698 0.980 2.769"], "at_the_reference": ["C 0.000 0.000 0.000", "As 0.000 0.000 2.053", "As 1.676 0.967 -0.687", "As -0.001 -1.936 -0.687", "As -1.677 0.967 -0.687", "B 1.673 0.966 -2.763", "B 1.673 2.927 0.011", "B -1.697 -0.980 2.743", "B 1.697 -0.980 2.743", "B 0.000 -1.932 -2.763", "B 1.698 -2.912 0.011", "B 0.000 1.959 2.743", "B -1.674 2.927 0.011", "B 3.372 -0.015 0.011", "B -1.699 -2.913 0.011", "B -3.372 -0.015 0.011", "B -1.674 0.966 -2.763"]}, "run_times": ["r²SCAN relaxation of the perfect crystal, in VASP (2 atoms): 78 s on 16 vCPUs (AMD EPYC).", "r²SCAN relaxation of a fault, with single points of it and of the perfect crystal, in VASP, 2 runs (24 to 52 atoms): 210 to 814 s each on 32 vCPUs (AMD EPYC).", "a search of a guest's sites and forms on the learned potential PET-MAD (288 atoms): 110 s on 16 vCPUs (Intel Xeon).", "r²SCAN runs of the wide cell without a guest, in VASP, 2 runs (288 atoms): 1,625 to 4,587 s each on 32 vCPUs (AMD EPYC, Intel Xeon).", "r²SCAN relaxation and single point of a guest at one site, in VASP, 6 runs (288 atoms): 5,037 to 7,696 s each on 32 vCPUs (AMD EPYC).", "HSE06 single points on r²SCAN's structures, in VASP, 3 runs (288 atoms): 7,375 to 8,398 s each on 32 vCPUs (AMD EPYC).", "PBEsol search for the perfect crystal's volume, in VASP (2 atoms): 12 s on 16 vCPUs (AMD EPYC).", "PBEsol single points on r²SCAN's structures, in VASP, 3 runs (288 atoms): 684 to 764 s each on 32 vCPUs (AMD EPYC)."]}